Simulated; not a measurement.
{"property": "energy of slip along a plane", "host": "Sn", "host_structure": "β-phase", "slip": "slip by [1 0 -1] on (1 0 1)", "series": ["The slip by [1 0 -1] on (1 0 1) in β-phase crystals", "Slip in β-phase Sn"], "definition": "It's the generalised stacking-fault energy: the excess over the perfect crystal, for each unit of area, as the crystal above a plane slips on that below. Its highest value is the unstable fault energy, and isn't a dislocation's Peierls barrier. On the straight path the atoms and the cell relax only along the normal. On the free path they also relax sideways, at right angles to the vector. No atom relaxes along the vector, and the plane keeps its smallest cell, so a lower route may exist. This slip was chosen for its wide gap and short vector, and needn't be one that the crystal uses.", "method": "r²SCAN, with plane waves and PAW, in a leaning periodic cell of 16 atoms with no vacuum, and one slip plane in its 22 Å. The learned potential PET-MAD mapped 187 shifts, up to 2.3 Å to either side of the straight path, in each of 2 gaps between atomic planes, and chose the gap. Its lowest route gave the free path's starts. The plane waves faded out smoothly about a cutoff of 300 eV, with Gaussian smearing of 0.2 eV, and energies are taken to zero width. It was relaxed on 19×19×4 k-points, and its energy is on 27×27×6. The DFT code's search for lower electronic states ran on each final structure, and included magnetic ones. PBEsol, RPBE and LDA repeated the highest points as single points on r²SCAN's structures, at 300, 300 and 300 eV. The structures were scaled by 0.991 for PBEsol, 1.020 for RPBE and 0.983 for LDA, which brings the pure host to that functional's own volume. There is no spin–orbit coupling, and no vibration or temperature. Neighbours are listed out to 3.72 Å, or to 1.22 times the nearest one's distance if that is more.", "known_errors": "The energy of slip hasn't been checked against measurements. Cells half as long again moved six curves' tops by 0.3% on average. A search on a wider grid, with about four times the points, found no lower unbroken path for any of 20 curves drawn at random.", "geometry_r2SCAN": {"vector_in_the_printed_cells_ang": [5.026, 4.42, 0.0], "its_length_ang": 6.693, "gap_between_the_atomic_planes_ang": 2.102}, "straight_path": {"highest_energy_mJ_per_m2": {"r2SCAN": 303, "PBEsol": 351, "RPBE": 240, "LDA": 365}, "agreement": "The methods agree on the sign. They span 125, or 40% of their mean size.", "its_share_of_the_vector": 0.5, "steepest_slope_r2SCAN_GPa": 2.62, "curve_r2SCAN": {"share_of_the_vector": [0.062, 0.125, 0.188, 0.25, 0.312, 0.375, 0.438, 0.5, 0.562, 0.625, 0.688, 0.75, 0.812, 0.875, 0.938], "energy_mJ_per_m2": [71.7, 150, 170, 179, 191, 214, 263, 303, 283, 248, 215, 185, 156, 119, 53.8], "restoring_stress_GPa": [2.63, 0.96, 0.21, 0.22, 0.35, 0.82, 1.38, 0.07, -0.72, -0.81, -0.77, -0.71, -0.71, -1.16, -1.87], "expansion_along_the_normal_ang": [0.05, 0.11, 0.15, 0.15, 0.11, 0.06, 0.07, 0.35, 0.54, 0.58, 0.55, 0.47, 0.34, 0.19, 0.06], "shortest_distance_across_the_plane_ang": ["Sn–Sn 3.07", "Sn–Sn 3.06", "Sn–Sn 3.05", "Sn–Sn 3.05", "Sn–Sn 3.07", "Sn–Sn 3.13", "Sn–Sn 3.04", "Sn–Sn 2.95", "Sn–Sn 2.92", "Sn–Sn 2.91", "Sn–Sn 2.90", "Sn–Sn 2.90", "Sn–Sn 2.91", "Sn–Sn 2.91", "Sn–Sn 2.94"]}, "at_the_highest_point_r2SCAN": {"on_the_coarser_mesh_mJ_per_m2": 304, "nearest_inequivalent_atoms": [{"element": "Sn", "height_ang": -4.65, "neighbours_ang": "3 Sn at 3.020, 1 Sn at 3.113, 1 Sn at 3.159, 1 Sn at 3.263, 1 Sn at 3.592", "bader_charge_e": 0.0}, {"element": "Sn", "height_ang": -4.08, "neighbours_ang": "3 Sn at 3.020, 2 Sn at 3.119, 1 Sn at 3.148", "bader_charge_e": 0.02}, {"element": "Sn", "height_ang": -1.88, "neighbours_ang": "3 Sn at 3.012, 1 Sn at 3.121, 1 Sn at 3.159", "bader_charge_e": -0.01}, {"element": "Sn", "height_ang": -1.36, "neighbours_ang": "1 Sn at 2.952, 3 Sn at 3.012, 1 Sn at 3.118, 1 Sn at 3.592", "bader_charge_e": 0.01}], "cell_ang": [[4.456, 0.0, 0.0], [0.57, 4.42, 0.0], [-1.583, -1.391, 22.773]], "atoms_ang": ["Sn 3.886 3.417 0.983", "Sn 1.088 0.957 1.665", "Sn 2.746 2.414 3.769", "Sn -0.052 -0.046 4.463", "Sn 1.606 1.412 6.657", "Sn 3.834 3.371 7.221", "Sn 0.465 0.409 9.427", "Sn 2.693 2.368 9.944", "Sn 1.838 1.616 12.668", "Sn 4.066 3.575 13.185", "Sn 0.698 0.614 15.391", "Sn 2.926 2.573 15.955", "Sn -0.442 -0.389 18.149", "Sn 1.786 1.570 18.843", "Sn 3.444 3.028 20.947", "Sn 0.646 0.568 21.630"]}}, "free_path": "It leapt 3.0 Å sideways between two points, past a ridge that wasn't calculated, so it gives no barrier.", "perfect_crystal_r2SCAN": {"space_group": "I4_1/amd (141)", "unstrained_cell_to_which_the_indices_refer": {"a_ang": 5.885, "b_ang": 5.885, "c_ang": 3.188, "alpha": 90.0, "beta": 90.0, "gamma": 90.0}, "bulk_modulus_at_fixed_shape_and_sites_GPa": 54, "atoms": [{"element": "Sn", "neighbours_ang": "4 Sn at 3.049, 2 Sn at 3.188", "bader_charge_e": 0.0}]}, "run_times": ["r²SCAN relaxation of the perfect crystal, in the DFT code (2 atoms): 27 s on 8 vCPUs (AMD EPYC).", "a search of paths of slip on the learned potential PET-MAD (10 atoms): 29 s on 16 vCPUs (AMD EPYC).", "r²SCAN single points of the perfect crystal, in the DFT code (16 atoms): 423 s on 8 vCPUs (AMD EPYC 9755).", "r²SCAN relaxations and single points along a slip, in the DFT code (16 atoms): 12,639 s on 16 vCPUs (Intel Xeon 6975P-C).", "r²SCAN relaxations and single points along a slip, in the DFT code, in which at least one calculation stopped for want of memory, 2 runs (16 atoms): 1,341 to 22,563 s each on 16 vCPUs (AMD EPYC 9755).", "PBEsol search for the perfect crystal's volume, in the DFT code (2 atoms): 20 s on 8 vCPUs (Intel Xeon).", "PBEsol single points on r²SCAN's structures, in the DFT code (16 atoms): 31 s on one H100.", "RPBE search for the perfect crystal's volume, in the DFT code (2 atoms): 32 s on 8 vCPUs (Intel Xeon).", "RPBE single points on r²SCAN's structures, in the DFT code (16 atoms): 33 s on one H100.", "LDA search for the perfect crystal's volume, in the DFT code (2 atoms): 20 s on 8 vCPUs (Intel Xeon).", "LDA single points on r²SCAN's structures, in the DFT code (16 atoms): 30 s on one H100."]}